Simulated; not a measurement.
{"material": "Pm-3m TmAu(100) on Immm Na₂PtO₂(001)", "family": "metals on semiconductors and insulators", "design": {"substrate": "Na2PtO2", "film": "TmAu", "fit": 1}, "method": "One abrupt interface between two stoichiometric slabs in vacuum, at 0 K, with the film strained to the substrate. Indices are on the axes of each space group's standard setting. Each crystal was relaxed beforehand in r²SCAN+rVV10 in VASP. The learned potential PET-MAD ranked its faces and endings, and with D3 chose the arrangement, and but for magnetic metals and some other magnets set the film's thinning and inner displacements and each slab's far face, which DFT holds as they are. r²SCAN+rVV10 in our DFT code (PAW, 480 eV, dipole correction) relaxed up to 6 Å on each side of the interface, and the same atoms of each slab alone, for up to three pairs of endings. The values are those of the pair with the highest work of separation less the cost of its two cuts, which is the potential's less what the bare slabs gain in DFT. Band edges are those of the unstrained bulk crystals in HSE06, plus any spin–orbit shift from r²SCAN in VASP, lined up by the atoms' potentials in each slab's middle, and followed to the interface along any field there.", "check_against_measurements": {"summary": "The barriers were compared with published measurements on 249 pairs, whatever face was measured and with a pair's two barriers related by its measured gap, and were 0.45 eV off for electrons and 0.53 for holes (root mean square), with the largest misses on wide gaps. Their differences between two substrates under one metal beat predicting none, though for electrons only narrowly without the gaps of over 5 eV, but those between two metals on one substrate didn't: they were 0.44 eV off against 0.38, though 70% of those measured at 0.2 eV or more had the right sign. The works were compared with those of 62 pairs, mostly from liquid drops on ceramics or glass and then raised by 28% (the median by which the solid metals' calculated surface energies exceed their liquids' measured surface tensions), and were 0.76 J/m² too high on average, most of all on nitrides, SiC and diamond, and their differences were worse than predicting none (1.04 against 0.54 J/m²). The dipole is unchecked. Where two metals' barriers were calculated to differ by 0.65 eV or more, the measured difference was typically a third of that, so a ranking of metals is the calculation's, and may not hold in real contacts. The 25 electron barriers that were calculated at 0.6 eV or less, with 1.5 eV or more for holes, were 0.5 eV too low on average. About a fifth of the library was added after this comparison: most of its magnets, ordered alloys and semimetals, every crystal of over 24 atoms, and those with Pr, Nd or a noble gas. Eleven electron barriers with those metals, seven of them Cr's, were then 0.77 eV off, or 0.43 without Cr on BN, which was 2.2 eV too low. Three more were stopped unfinished.", "properties": {"electron barrier": {"bar": "missed, with an error in a change of substrate of 0.63 eV, against a bar of 0.40 and 1.31 for predicting no change", "least_change_taken_as_resolved": "0.65 eV"}, "hole barrier": {"bar": "missed, with an error in a change of substrate of 0.80 eV, against a bar of 0.40 and 1.71 for predicting no change", "least_change_taken_as_resolved": "0.8 eV"}}, "failed": {"a barrier's change between two metals on one substrate": "an error of 0.44 eV, against a bar of 0.40 and 0.38 for predicting no change", "work of separation": "an error in a change of 1.04 J/m², against a bar of 0.45 and 0.54 for predicting no change"}}, "known_limit": "Against measurements of liquid metals on crystals with a gap, this method's works of separation did worse than predicting no change. They are those of ideal, clean faces, and can be many times the measured ones, above all on diamond, SiC and nitrides. Where our DFT code holds a lanthanide's 4f shell in the core, it uses pslibrary's PAW files with an added f projector. That projector was set by agreement with VASP, so a repeat in VASP isn't wholly independent. Our DFT code often warns that a k-mesh, which is shifted off Γ, lacks the crystal's symmetry. For 107 bulk crystals with that warning, the HSE06 gaps were within 0.1 eV of VASP's. Its effect on the slabs is untested.", "warnings": ["The 4f electrons of Tm are held in the core, as for a trivalent atom, by pslibrary's PAW files with an added f projector that was set by agreement with VASP.", "Nothing tests how far the two crystals would react in time, or whether this interface could be grown. Other faces, endings or oxygen contents can give very different values."], "caution": "Some of these results are doubtful; see the notes after them.", "substrate": {"formula": "Na2PtO2", "space_group": "Immm", "lattice_lengths_A": [3.136, 4.539, 9.351], "face": "(001)", "cells_in_the_ending": 1, "outer_planes_before_relaxing": "Na, O at 0.3 Å, Pt at 1.6 Å, O at 3.0 Å", "on_the_relaxed_bare_face": "each element's outermost atom lies at a depth of 0.0 Å for Na, 0.2 Å for O and 1.5 Å for Pt", "hse06_gap_eV": 3.19, "r2scan_rvv10_gap_without_spin_orbit_coupling_eV": 1.97, "spin_orbit_coupling_included": true, "bare_ionisation_energy_eV": 3.62, "bare_electron_affinity_eV": 0.44}, "film": {"formula": "TmAu", "space_group": "Pm-3m", "lattice_lengths_A": [3.51, 3.51, 3.51], "face": "(100)", "cells_in_the_ending": 1, "outer_planes_before_relaxing": "Tm, Au at 1.8 Å", "on_the_relaxed_bare_face": "each element's outermost atom lies at a depth of 0.0 Å for Tm and 1.5 Å for Au", "note": "The lattice lengths are the unstrained crystal's, and the bare levels the strained film's.", "bare_work_function_eV": 3.81}, "fit": "6 cells of TmAu(100) on 5 of Na₂PtO₂(001), with [012] along [2-10], in 71.2 Å² and 148 atoms; the film is strained by −0.1% and −3.6% in the plane and +2.3% along its normal", "values": {"electron_barrier_eV": 1.37, "hole_barrier_eV": 1.82, "work_of_separation_J_per_m2": 2.18, "shortest_distance_across_A": 2.08, "interface_dipole_eV": 2.01}, "standard_errors": {}, "definitions": {"electron_barrier_eV": "The substrate's conduction edge less the Fermi level.", "hole_barrier_eV": "The Fermi level less the substrate's valence edge.", "work_of_separation_J_per_m2": "The energy to part the interface into two relaxed slabs, with the film still strained.", "shortest_distance_across_A": "The shortest distance between an atom of the substrate and one of the film.", "interface_dipole_eV": "How far joining raises the film's levels against the substrate's, from where a common vacuum level puts them."}, "search": ["the learned potential PET-MAD, with D3's dispersion, relaxed 32 placings of 2 pairs of endings, and has a work of separation of 1.71 J/m² for this one", "Na₂PtO₂ ends, before relaxing and in one cell of its face, in Na, O at 0.3 Å, Pt at 1.6 Å, O at 3.0 Å", "TmAu ends, before relaxing and in one cell of its face, in Tm, Au at 1.8 Å", "the potential has no spin, and was given Y in place of Tm"], "other_endings": ["in the same DFT with TmAu ending in Au, Tm at 1.8 Å, which ranks 1.55 J/m² behind: electron barrier 2.28 eV, hole barrier 0.91 eV, dipole +1.74 eV and work of separation 0.68 J/m², with a bare work function of 4.46 eV for TmAu and Au–O nearest across (its joined cell's furthest atom, of Au, moved 0.34 Å)"], "bonding": "shortest distance across 2.08 Å (Tm–O, the film's atom first); contacts within 1.17 times their covalent radii and 0.7 Å of both atoms' shortest: Tm–O 9.8 per nm² at 2.08–2.19 Å, Tm–Pt 1.4 per nm² at 2.83 Å, Au–Na 1.4 per nm² at 3.20 Å, Tm–Na 2.8 per nm² at 3.48–3.76 Å", "structure": {"cell_A": [[-6.272, 4.539, 0.0], [-3.136, -9.078, 0.0], [0.0, 0.0, 46.08]], "symbols": "Na O Pt O Na Na O Pt O Na Na O Pt O Na Na O Pt O Na Na O Pt O Na Na O Pt O Na Na O Pt O Na Na O Pt O Na Na O Pt O Na Na O Pt O Na Na O Pt O Na Na O Pt O Na Na O Pt O Na Na O Pt O Na Na O Pt O Na Na O Pt O Na Na O Pt O Na Na O Pt O Na Na O Pt O Na Na O Pt O Na Au Tm Au Tm Au Tm Au Tm Au Tm Au Tm Au Tm Au Tm Au Tm Au Tm Au Tm Au Tm Au Tm Au Tm Au Tm Au Tm Au Tm Au Tm Au Tm Au Tm Au Tm Au Tm Au Tm Au Tm", "substrate_atoms": 100, "positions_from_the_learned_potential_A": [[-3.14, 0.01, 6.84], [-6.27, -2.26, 7.02], [-4.7, -2.27, 8.32], [-6.27, -2.27, 9.65], [-6.27, -4.54, 10.03], [-4.7, -2.27, 11.38], [-4.7, -0.0, 11.74], [-6.27, -0.0, 13.06], [-4.7, -0.0, 14.38], [-4.7, -2.27, 14.71], [-3.14, -0.0, 16.09], [-6.27, -2.27, 16.41], [-4.7, -2.27, 17.74], [-3.14, -2.27, 19.08], [-6.28, -4.53, 19.37], [-4.7, -2.32, 20.75], [-4.69, -0.04, 21.18], [-6.3, -4.55, 22.55], [-4.72, -4.67, 23.89], [-4.78, -2.43, 23.99], [-6.27, -4.53, 6.84], [-6.27, 2.28, 7.02], [-4.7, 2.27, 8.32], [-6.27, 2.27, 9.65], [-6.27, 0.0, 10.03], [-4.7, 2.27, 11.38], [-7.84, -4.54, 11.74], [-6.27, 4.54, 13.06], [-7.84, -4.54, 14.38], [-4.7, 2.27, 14.71], [-6.27, -4.54, 16.09], [-6.27, 2.27, 16.41], [-4.7, 2.27, 17.74], [-6.28, -6.8, 19.07], [-6.26, 0.0, 19.36], [-4.7, 2.27, 20.72], [-7.84, -4.5, 21.2], [-6.25, 0.03, 22.5], [-4.68, -0.07, 23.84], [-4.74, 2.31, 23.9], [-3.14, -9.07, 6.84], [-3.13, -2.26, 7.02], [-1.56, -2.27, 8.32], [-3.13, -2.27, 9.65], [-3.14, -4.54, 10.03], [-1.56, -2.27, 11.38], [-1.57, -0.0, 11.74], [-3.14, -0.0, 13.06], [-1.57, -0.0, 14.38], [-1.57, -2.27, 14.71], [-0.0, -0.0, 16.09], [-3.14, -2.27, 16.41], [-1.57, -2.27, 17.74], [-6.27, 2.28, 19.07], [-3.13, -4.53, 19.37], [-1.57, -2.23, 20.68], [-1.57, 0.02, 21.15], [-3.13, -4.52, 22.54], [-1.54, -4.4, 23.86], [-1.51, -2.16, 23.68], [-3.14, -4.53, 6.84], [-6.27, -6.8, 7.02], [-4.7, -6.81, 8.32], [-6.27, -6.81, 9.65], [-3.14, 0.0, 10.03], [-4.7, -6.81, 11.38], [-4.7, -4.54, 11.74], [-6.27, -4.54, 13.06], [-4.7, -4.54, 14.38], [-4.7, -6.81, 14.71], [-3.14, -4.54, 16.09], [-3.14, 2.27, 16.41], [-4.7, -6.81, 17.74], [-3.13, -6.79, 19.07], [-3.15, -0.0, 19.33], [-4.7, -6.82, 20.6], [-4.72, -4.62, 21.24], [-3.13, -0.02, 22.48], [-1.56, 0.09, 23.96], [-4.7, -6.84, 23.31], [-6.27, 0.01, 6.84], [-3.13, -6.8, 7.02], [-7.84, -2.27, 8.32], [-3.13, -6.81, 9.65], [-0.0, 0.0, 10.03], [-7.83, -2.27, 11.38], [-7.84, -0.0, 11.74], [-3.14, -4.54, 13.06], [-7.84, -0.0, 14.38], [-7.84, -2.27, 14.71], [-6.27, -0.0, 16.09], [-3.14, -6.81, 16.41], [-7.84, -2.27, 17.74], [-6.27, -2.26, 19.08], [-9.4, -4.53, 19.33], [-7.83, -2.22, 20.72], [-1.57, -4.46, 21.21], [-3.14, -9.03, 22.49], [-7.89, -4.42, 23.86], [-7.74, -2.14, 23.83], [-4.53, -8.05, 39.24], [-8.45, -4.27, 37.55], [-4.52, -8.05, 35.69], [-8.44, -4.27, 33.84], [-4.52, -8.05, 32.05], [-8.56, -4.17, 29.89], [-1.93, 1.2, 28.04], [-9.21, -4.23, 25.65], [-2.96, -3.51, 39.24], [-6.88, 0.27, 37.55], [-2.95, -3.51, 35.69], [-6.87, 0.27, 33.84], [-2.95, -3.51, 32.05], [-6.93, 0.24, 29.88], [-3.44, -3.5, 28.08], [-7.54, 0.31, 26.03], [-4.53, -0.49, 39.24], [-2.17, -1.25, 37.55], [-4.52, -0.48, 35.69], [-2.17, -1.24, 33.84], [-4.52, -0.49, 32.05], [-2.14, -1.27, 30.06], [-4.45, -0.47, 28.36], [-3.3, -0.07, 25.56], [-6.1, 2.54, 39.24], [-3.74, 1.78, 37.55], [-6.09, 2.54, 35.69], [-3.74, 1.78, 33.84], [-6.09, 2.54, 32.05], [-3.72, 1.75, 30.41], [-1.4, -1.63, 27.22], [-4.95, 2.23, 27.51], [-6.1, -5.02, 39.24], [-3.74, -5.78, 37.55], [-6.09, -5.02, 35.69], [-3.74, -5.78, 33.84], [-6.09, -5.02, 32.05], [-3.71, -5.78, 30.07], [-6.13, -5.02, 28.65], [-4.99, -5.36, 26.0], [-7.66, -2.0, 39.24], [-5.31, -2.76, 37.55], [-7.66, -2.0, 35.69], [-5.31, -2.75, 33.84], [-7.66, -2.0, 32.05], [-5.27, -2.74, 30.42], [-2.65, -6.38, 27.35], [-6.21, -2.47, 27.36]], "relaxed_positions_A": [[-3.14, 0.01, 6.84], [-6.27, -2.26, 7.02], [-4.7, -2.27, 8.32], [-6.27, -2.27, 9.65], [-6.27, -4.54, 10.03], [-4.7, -2.27, 11.38], [-4.7, 0.0, 11.74], [-6.27, 0.0, 13.06], [-4.7, 0.0, 14.38], [-4.7, -2.27, 14.71], [-3.14, 0.0, 16.09], [-6.27, -2.27, 16.41], [-4.7, -2.27, 17.74], [-3.14, -2.28, 19.07], [-6.14, -4.55, 19.28], [-4.75, -2.24, 20.81], [-5.05, 0.04, 21.04], [-6.23, -4.55, 22.59], [-4.69, -4.71, 24.09], [-4.62, -2.41, 23.97], [-6.27, -4.53, 6.84], [-6.27, 2.28, 7.02], [-4.7, 2.27, 8.32], [-6.27, 2.27, 9.65], [-6.27, 0.0, 10.03], [-4.7, 2.27, 11.38], [-7.84, -4.54, 11.74], [-6.27, 4.54, 13.06], [-7.84, -4.54, 14.38], [-4.7, 2.27, 14.71], [-6.27, -4.54, 16.09], [-6.27, 2.27, 16.41], [-4.7, 2.27, 17.74], [-6.27, -6.86, 19.04], [-6.39, 0.03, 19.28], [-4.7, 2.3, 20.74], [-7.44, -4.5, 21.04], [-6.31, 0.03, 22.55], [-4.72, -0.06, 23.86], [-4.78, 2.34, 23.78], [-3.14, -9.07, 6.84], [-3.13, -2.26, 7.02], [-1.56, -2.27, 8.32], [-3.13, -2.27, 9.65], [-3.14, -4.54, 10.03], [-1.56, -2.27, 11.38], [-1.57, 0.0, 11.74], [-3.14, 0.0, 13.06], [-1.57, 0.0, 14.38], [-1.57, -2.27, 14.71], [0.0, 0.0, 16.09], [-3.14, -2.27, 16.41], [-1.57, -2.27, 17.74], [-6.28, 2.32, 19.05], [-3.13, -4.54, 19.48], [-1.54, -2.25, 20.77], [-1.56, -0.02, 21.26], [-3.13, -4.57, 22.69], [-1.57, -4.45, 24.05], [-1.5, -2.17, 23.87], [-3.14, -4.53, 6.84], [-6.27, -6.8, 7.02], [-4.7, -6.81, 8.32], [-6.27, -6.81, 9.65], [-3.14, 0.0, 10.03], [-4.7, -6.81, 11.38], [-4.7, -4.54, 11.74], [-6.27, -4.54, 13.06], [-4.7, -4.54, 14.38], [-4.7, -6.81, 14.71], [-3.14, -4.54, 16.09], [-3.14, 2.27, 16.41], [-4.7, -6.81, 17.74], [-3.13, -6.81, 19.06], [-3.26, -0.03, 19.58], [-4.72, -6.88, 20.63], [-4.63, -4.67, 21.34], [-3.02, -0.16, 22.71], [-1.68, 1.49, 25.35], [-4.78, -6.87, 23.26], [-6.27, 0.01, 6.84], [-3.13, -6.8, 7.02], [-7.84, -2.27, 8.32], [-3.13, -6.81, 9.65], [-0.0, 0.0, 10.03], [-7.83, -2.27, 11.38], [-7.84, 0.0, 11.74], [-3.14, -4.54, 13.06], [-7.84, 0.0, 14.38], [-7.84, -2.27, 14.71], [-6.27, 0.0, 16.09], [-3.14, -6.81, 16.41], [-7.84, -2.27, 17.74], [-6.27, -2.26, 19.04], [-9.27, -4.53, 19.58], [-7.79, -2.28, 20.75], [-1.65, -4.49, 21.31], [-3.26, -9.05, 22.73], [-7.84, -4.42, 23.89], [-7.68, -2.17, 23.77], [-4.66, -8.06, 39.03], [-8.58, -4.28, 37.35], [-4.66, -8.06, 35.48], [-8.58, -4.28, 33.63], [-4.66, -8.06, 31.84], [-8.62, -4.17, 29.87], [-1.79, 1.08, 28.4], [-9.26, -4.16, 25.53], [-3.1, -3.52, 39.03], [-7.01, 0.25, 37.35], [-3.09, -3.52, 35.48], [-7.01, 0.26, 33.63], [-3.09, -3.52, 31.84], [-7.02, 0.21, 29.83], [-3.39, -3.55, 28.14], [-7.56, 0.22, 26.12], [-4.66, -0.5, 39.03], [-2.31, -1.26, 37.35], [-4.66, -0.49, 35.48], [-2.3, -1.25, 33.63], [-4.66, -0.5, 31.84], [-2.28, -1.32, 29.92], [-4.6, -0.37, 28.22], [-3.34, 0.16, 25.52], [-6.23, 2.53, 39.03], [-3.88, 1.77, 37.35], [-6.22, 2.53, 35.48], [-3.87, 1.77, 33.63], [-6.22, 2.53, 31.84], [-3.85, 1.74, 30.29], [-1.53, -1.63, 27.03], [-5.15, 2.32, 27.52], [-6.23, -5.04, 39.03], [-3.88, -5.8, 37.35], [-6.22, -5.03, 35.48], [-3.87, -5.79, 33.63], [-6.22, -5.04, 31.84], [-3.86, -5.76, 30.01], [-6.22, -5.06, 28.46], [-4.73, -5.63, 26.05], [-7.8, -2.01, 39.03], [-5.45, -2.77, 37.35], [-7.79, -2.01, 35.48], [-5.44, -2.77, 33.63], [-7.79, -2.01, 31.84], [-5.43, -2.75, 30.24], [-2.39, -6.53, 27.6], [-6.02, -2.57, 27.16]], "largest_force_eV_per_A": 0.074}, "notes_on_the_results": {"warnings": ["The joined cell has rearranged, moving an atom of O in Na₂PtO₂ by 2.2 Å and an atom of Au in TmAu by 2.0 Å, and another search could end elsewhere.", "The crystals have begun to react or mix, and the values include that. These atoms have lost at least half of their shortest bonds to their own crystal, and are bonded to the other: 1 Na of Na₂PtO₂ (from O to Tm), 1 O of Na₂PtO₂ (from Pt to Tm) and 1 Pt of Na₂PtO₂ (from O to Tm)."]}, "run_times": ["structure search with the learned potential PET-MAD and D3 (148 atoms): 189 s on 16 vCPUs (Intel Xeon).", "r²SCAN+rVV10 potentials and edges of a bulk crystal in our DFT code (5 atoms): 5 s on 16 vCPUs (AMD EPYC).", "HSE06 band edges of a bulk crystal in our DFT code (5 atoms): 7 s on 16 vCPUs (AMD EPYC).", "r²SCAN+rVV10 relaxation of a slab in our DFT code, 3 runs (100 to 148 atoms): 52 to 716 s each on 16 vCPUs (AMD EPYC).", "r²SCAN+rVV10 single point of a slab in our DFT code, 5 runs (48 to 148 atoms): 86 to 675 s each on 16 vCPUs (AMD EPYC, Intel Xeon).", "r²SCAN+rVV10 relaxation of a slab in our DFT code, 2 runs (48 atoms): 83 to 88 s each on 16 vCPUs (AMD EPYC)."]}